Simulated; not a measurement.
{"series": "Adsorption of O2 on metals with adsorbed O", "what_changes": "the metal, with its usual cover of O", "about": "These values are gathered from the members' own records, and the series may have further members that aren't given here. A pair of members is compared in the methods that have both. The methods disagree on it if two put it in opposite orders, each by more than any stated margin, and it's otherwise too close to tell if one is within that margin. Signs are counted likewise. A percentage is null where the mean size is within the margin. Agreement between methods doesn't show that they're right.", "quantities": [{"quantity": "adsorption energy, in eV", "methods_and_checks": ["Plane-wave PAW DFT, with one adsorbate in a periodic slab's cell. A learned potential proposed the poses, r²SCAN+rVV10 relaxed the best, and the other functionals took its lowest structure, which they relaxed again on metals and left as it was elsewhere, so another form may be lower in them. Each value is for the lowest structure found in which the adsorbate stays whole, counted from the clean slab and the free adsorbate, and is negative for binding. A member that reacted in every start, or in effect in its lowest structure, is missing. Reactions weren't searched for and no barrier was calculated, so a member with no remark on a lower product may be only metastable too. Members can also differ in their cell, as each one's coverage shows, and unlike surfaces in their slab's thickness and in how fully they're ended."], "members": [{"member": "Ru(0001), with a quarter layer of O in hcp hollows (2×2)", "note": "1.0 per nm²; O bonded to the surface's Ru at 1.97 Å; the search also met a lower product of a reaction, at -4.91 eV in r²SCAN+rVV10; its class is unchecked against measurements", "r²SCAN+rVV10": -2.06, "rev-vdW-DF2": -2.12, "RPBE": -1.29}, {"member": "W(110), with half a layer of O in threefold hollows (2×1)", "note": "0.9 per nm²; O bonded to the surface's W at 1.99 Å; the search also met a lower product of a reaction, at -8.16 eV in r²SCAN+rVV10; its class is unchecked against measurements; its own record has a doubt", "r²SCAN+rVV10": -3.16}, {"member": "Ir(111), with a quarter layer of O in fcc hollows (2×2)", "note": "1.0 per nm²; O bonded to the surface's Ir at 1.99 Å; its class is unchecked against measurements", "r²SCAN+rVV10": -1.24, "rev-vdW-DF2": -1.26, "vdW-DF2": -1.01, "RPBE": -0.47}, {"member": "Pt(111), with a quarter layer of O in fcc hollows (2×2)", "note": "0.9 per nm²; O bonded to the surface's Pt at 2.10 Å; its class is unchecked against measurements", "r²SCAN+rVV10": -0.39, "rev-vdW-DF2": -0.42, "vdW-DF2": -0.33, "RPBE": 0.05}], "agreement": {"margin": 0.05, "all methods": {"on_each_member's_sign": {"agree": 2, "disagree": 0, "too_close_to_tell": 1}, "on_each_pair's_order": {"agree": 3, "disagree": 0}}, "rev-vdW-DF2 against r²SCAN+rVV10": {"on_each_member's_sign": {"agree": 3, "disagree": 0}, "on_each_pair's_order": {"agree": 3, "disagree": 0}, "mean_difference": -0.0367, "mean_absolute_difference_as_percent_of_the_mean_size": 3.0, "mean_absolute_difference_in_changes_between_members_as_percent_of_their_mean_size": 2.4}, "RPBE against r²SCAN+rVV10": {"on_each_member's_sign": {"agree": 2, "disagree": 0, "too_close_to_tell": 1}, "on_each_pair's_order": {"agree": 3, "disagree": 0}, "mean_difference": 0.66, "mean_absolute_difference_as_percent_of_the_mean_size": 53.7, "mean_absolute_difference_in_changes_between_members_as_percent_of_their_mean_size": 19.8}, "vdW-DF2 against r²SCAN+rVV10": {"on_each_member's_sign": {"agree": 2, "disagree": 0}, "on_each_pair's_order": {"agree": 1, "disagree": 0}, "mean_difference": 0.145, "mean_absolute_difference_as_percent_of_the_mean_size": 17.8, "mean_absolute_difference_in_changes_between_members_as_percent_of_their_mean_size": 20.0}}}]}